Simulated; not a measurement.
{"series": "Adsorption of the compounds MH4 on fluorinated monoclinic HfO₂(-111), with 18.3 F per nm², beyond DFT", "what_changes": "the central atom M", "about": "These values are gathered from the members' own records, and the series may have further members that aren't given here. A pair of members is compared in the methods that have both. The methods disagree on it if two put it in opposite orders, each by more than any stated margin, and it's otherwise too close to tell if one is within that margin. Signs are counted likewise. A percentage is null where the mean size is within the margin. Agreement between methods doesn't show that they're right.", "quantities": [{"quantity": "adsorption energy, in eV", "methods_and_checks": ["Plane-wave PAW DFT, with one adsorbate in a periodic slab's cell. A learned potential proposed the poses, r²SCAN+rVV10 relaxed the best, and the other functionals took its lowest structure, which they relaxed again on metals and left as it was elsewhere, so another form may be lower in them. Each value is for the lowest structure found in which the adsorbate stays whole, counted from the clean slab and the free adsorbate, and is negative for binding. A member that reacted in every start, or in effect in its lowest structure, is missing. Reactions weren't searched for and no barrier was calculated, so a member with no remark on a lower product may be only metastable too. Members can also differ in their cell, as each one's coverage shows, and unlike surfaces in their slab's thickness and in how fully they're ended. The methods beyond DFT are single points on r²SCAN+rVV10's structures. The RPA takes the whole slab and PBEsol's orbitals, and rSE adds renormalised single excitations. A CCSD(T)-corrected value is RPA+rSE's on the slab, or failing that r²SCAN+rVV10's, plus CCSD(T)'s difference from it on a capped cluster."], "members": [{"member": "CH4", "note": "0.8 per nm²; no bond to the surface; counted from a metastable form of the clean slab; in r²SCAN+rVV10 its class is unchecked against measurements; in RPA+rSE its class is unchecked against measurements", "RPA+rSE": -0.17, "RPA": -0.12, "r²SCAN+rVV10": -0.19, "rev-vdW-DF2": -0.13, "RPBE-D3": -0.17, "HSE06-D3": -0.2, "ωB97M-V": -0.2}, {"member": "SiH4", "note": "0.8 per nm²; H partly bonded to the surface's Hf at 2.41 Å; counted from a metastable form of the clean slab; in r²SCAN+rVV10 its class is unchecked against measurements; in RPA+rSE its class is unchecked against measurements", "RPA+rSE": -0.32, "RPA": -0.22, "r²SCAN+rVV10": -0.31, "rev-vdW-DF2": -0.22, "RPBE-D3": -0.15, "HSE06-D3": -0.37, "ωB97M-V": -0.34}], "agreement": {"margin": 0.05, "all methods": {"on_each_member's_sign": {"agree": 2, "disagree": 0}, "on_each_pair's_order": {"agree": 0, "disagree": 0, "too_close_to_tell": 1}}, "RPA against RPA+rSE": {"on_each_member's_sign": {"agree": 2, "disagree": 0}, "on_each_pair's_order": {"agree": 1, "disagree": 0}, "mean_difference": 0.075, "mean_absolute_difference_as_percent_of_the_mean_size": 30.6, "mean_absolute_difference_in_changes_between_members_as_percent_of_their_mean_size": 33.3}, "r²SCAN+rVV10 against RPA+rSE": {"on_each_member's_sign": {"agree": 2, "disagree": 0}, "on_each_pair's_order": {"agree": 1, "disagree": 0}, "mean_difference": -0.005, "mean_absolute_difference_as_percent_of_the_mean_size": 6.1, "mean_absolute_difference_in_changes_between_members_as_percent_of_their_mean_size": 20.0}, "rev-vdW-DF2 against RPA+rSE": {"on_each_member's_sign": {"agree": 2, "disagree": 0}, "on_each_pair's_order": {"agree": 1, "disagree": 0}, "mean_difference": 0.07, "mean_absolute_difference_as_percent_of_the_mean_size": 28.6, "mean_absolute_difference_in_changes_between_members_as_percent_of_their_mean_size": 40.0}, "RPBE-D3 against RPA+rSE": {"on_each_member's_sign": {"agree": 2, "disagree": 0}, "on_each_pair's_order": {"agree": 0, "disagree": 0, "too_close_to_tell": 1}, "mean_difference": 0.085, "mean_absolute_difference_as_percent_of_the_mean_size": 34.7, "mean_absolute_difference_in_changes_between_members_as_percent_of_their_mean_size": 113.3}, "HSE06-D3 against RPA+rSE": {"on_each_member's_sign": {"agree": 2, "disagree": 0}, "on_each_pair's_order": {"agree": 1, "disagree": 0}, "mean_difference": -0.04, "mean_absolute_difference_as_percent_of_the_mean_size": 16.3, "mean_absolute_difference_in_changes_between_members_as_percent_of_their_mean_size": 13.3}, "ωB97M-V against RPA+rSE": {"on_each_member's_sign": {"agree": 2, "disagree": 0}, "on_each_pair's_order": {"agree": 1, "disagree": 0}, "mean_difference": -0.025, "mean_absolute_difference_as_percent_of_the_mean_size": 10.2, "mean_absolute_difference_in_changes_between_members_as_percent_of_their_mean_size": 6.7}}}]}